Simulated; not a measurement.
{"series": "Adsorption of O on GaN(0001)", "what_changes": "how the surface is ended", "about": "These values are gathered from the members' own records, and the series may have further members that aren't given here. A pair of members is compared in the methods that have both. The methods disagree on it if two put it in opposite orders, each by more than any stated margin, and it's otherwise too close to tell if one is within that margin. Signs are counted likewise. A percentage is null where the mean size is within the margin. Agreement between methods doesn't show that they're right.", "quantities": [{"quantity": "adsorption energy, in eV", "methods_and_checks": ["Plane-wave PAW DFT, with one adsorbate in a periodic slab's cell. A learned potential proposed the poses, r²SCAN+rVV10 relaxed the best, and the other functionals took its lowest structure, which they relaxed again on metals and left as it was elsewhere, so another form may be lower in them. Each value is for the lowest structure found in which the adsorbate stays whole, counted from the clean slab and the free adsorbate, and is negative for binding. A member that reacted in every start, or in effect in its lowest structure, is missing. Reactions weren't searched for and no barrier was calculated, so a member with no remark on a lower product may be only metastable too. Members can also differ in their cell, as each one's coverage shows, and unlike surfaces in their slab's thickness and in how fully they're ended."], "members": [{"member": "GaN(0001), with three Cl for every four top Ga atoms", "note": "1.0 per nm²; O bonded to the surface's Cl at 1.66 Å, with 1 Ga–Cl bond of the slab opened; its class is unchecked against measurements", "r²SCAN+rVV10": -2.51, "rev-vdW-DF2": -2.81, "RPBE-D3": -2.44, "HSE06-D3": -2.29, "ωB97M-V": -2.41}, {"member": "GaN(0001), with three F for every four top Ga atoms", "note": "1.0 per nm²; O bonded to the surface's Ga at 1.84 Å, with 1 Ga–N bond of the slab opened, reaching below the outermost atoms; its class is unchecked against measurements", "r²SCAN+rVV10": -2.92, "rev-vdW-DF2": -2.99, "RPBE-D3": -2.43, "HSE06-D3": -2.55, "ωB97M-V": -2.79}, {"member": "GaN(0001), with H on three in four of the top Ga atoms", "note": "1.0 per nm²; O bonded to the surface's Ga at 1.78 Å, with 1 Ga–N bond of the slab opened; the search also met a lower product of a reaction, at -5.77 eV in r²SCAN+rVV10; its class is unchecked against measurements", "r²SCAN+rVV10": -2.11, "rev-vdW-DF2": -2.33, "RPBE-D3": -1.9, "HSE06-D3": -1.85, "ωB97M-V": -1.95}, {"member": "GaN(0001), with NH₂ on three in four of the top Ga atoms and NH₃ on the rest", "note": "1.0 per nm²; O bonded to the surface's N at 1.41 Å, hydrogen-bonded; its class is unchecked against measurements", "r²SCAN+rVV10": -2.83, "rev-vdW-DF2": -3.2, "RPBE-D3": -2.9, "HSE06-D3": -2.75, "ωB97M-V": -2.66}, {"member": "GaN(0001), with OH on three in four of the top Ga atoms and H₂O on the rest", "note": "1.0 per nm²; O bonded to the surface's Ga at 1.81 Å, with 1 Ga–N and 1 O–H bonds of the slab opened, reaching below the outermost atoms; counted from a metastable form of the clean slab; its class is unchecked against measurements", "r²SCAN+rVV10": -2.02, "rev-vdW-DF2": -2.17, "RPBE-D3": -1.64, "HSE06-D3": -1.78, "ωB97M-V": -1.83}], "agreement": {"margin": 0.05, "all methods": {"on_each_member's_sign": {"agree": 5, "disagree": 0}, "on_each_pair's_order": {"agree": 8, "disagree": 1, "too_close_to_tell": 1}}, "rev-vdW-DF2 against r²SCAN+rVV10": {"on_each_member's_sign": {"agree": 5, "disagree": 0}, "on_each_pair's_order": {"agree": 9, "disagree": 1}, "mean_difference": -0.222, "mean_absolute_difference_as_percent_of_the_mean_size": 9.0, "mean_absolute_difference_in_changes_between_members_as_percent_of_their_mean_size": 29.8}, "RPBE-D3 against r²SCAN+rVV10": {"on_each_member's_sign": {"agree": 5, "disagree": 0}, "on_each_pair's_order": {"agree": 8, "disagree": 1, "too_close_to_tell": 1}, "mean_difference": 0.216, "mean_absolute_difference_as_percent_of_the_mean_size": 9.8, "mean_absolute_difference_in_changes_between_members_as_percent_of_their_mean_size": 56.7}, "HSE06-D3 against r²SCAN+rVV10": {"on_each_member's_sign": {"agree": 5, "disagree": 0}, "on_each_pair's_order": {"agree": 9, "disagree": 1}, "mean_difference": 0.234, "mean_absolute_difference_as_percent_of_the_mean_size": 9.4, "mean_absolute_difference_in_changes_between_members_as_percent_of_their_mean_size": 24.6}, "ωB97M-V against r²SCAN+rVV10": {"on_each_member's_sign": {"agree": 5, "disagree": 0}, "on_each_pair's_order": {"agree": 10, "disagree": 0}, "mean_difference": 0.15, "mean_absolute_difference_as_percent_of_the_mean_size": 6.1, "mean_absolute_difference_in_changes_between_members_as_percent_of_their_mean_size": 8.7}}}]}